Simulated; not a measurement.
{"material": "Fd-3m PrPt₂(110) on F-43m ScPdSb(110)", "family": "metals on semiconductors and insulators", "design": {"substrate": "ScPdSb", "film": "PrPt2", "fit": 1}, "method": "One abrupt interface between two stoichiometric slabs in vacuum, at 0 K, with the film strained to the substrate. Indices are on the axes of each space group's standard setting. Each crystal was relaxed beforehand in r²SCAN+rVV10 in VASP. The learned potential PET-MAD ranked its faces and endings, and with D3 chose the arrangement, and but for magnetic metals and some other magnets set the film's thinning and inner displacements and each slab's far face, which DFT holds as they are. r²SCAN+rVV10 in our DFT code (PAW, 480 eV, dipole correction) relaxed up to 6 Å on each side of the interface, and the same atoms of each slab alone, for up to three pairs of endings. The values are those of the pair with the highest work of separation less the cost of its two cuts, which is the potential's less what the bare slabs gain in DFT. Band edges are those of the unstrained bulk crystals in HSE06, plus any spin–orbit shift from r²SCAN in VASP, lined up by the atoms' potentials in each slab's middle, and followed to the interface along any field there.", "check_against_measurements": {"summary": "The barriers were compared with published measurements on 249 pairs, whatever face was measured and with a pair's two barriers related by its measured gap, and were 0.45 eV off for electrons and 0.53 for holes (root mean square), with the largest misses on wide gaps. Their differences between two substrates under one metal beat predicting none, though for electrons only narrowly without the gaps of over 5 eV, but those between two metals on one substrate didn't: they were 0.44 eV off against 0.38, though 70% of those measured at 0.2 eV or more had the right sign. The works were compared with those of 62 pairs, mostly from liquid drops on ceramics or glass and then raised by 28% (the median by which the solid metals' calculated surface energies exceed their liquids' measured surface tensions), and were 0.76 J/m² too high on average, most of all on nitrides, SiC and diamond, and their differences were worse than predicting none (1.04 against 0.54 J/m²). The dipole is unchecked. Where two metals' barriers were calculated to differ by 0.65 eV or more, the measured difference was typically a third of that, so a ranking of metals is the calculation's, and may not hold in real contacts. The 25 electron barriers that were calculated at 0.6 eV or less, with 1.5 eV or more for holes, were 0.5 eV too low on average. About a fifth of the library was added after this comparison: most of its magnets, ordered alloys and semimetals, every crystal of over 24 atoms, and those with Pr, Nd or a noble gas. Eleven electron barriers with those metals, seven of them Cr's, were then 0.77 eV off, or 0.43 without Cr on BN, which was 2.2 eV too low. Three more were stopped unfinished.", "properties": {"electron barrier": {"bar": "missed, with an error in a change of substrate of 0.63 eV, against a bar of 0.40 and 1.31 for predicting no change", "least_change_taken_as_resolved": "0.65 eV"}, "hole barrier": {"bar": "missed, with an error in a change of substrate of 0.80 eV, against a bar of 0.40 and 1.71 for predicting no change", "least_change_taken_as_resolved": "0.8 eV"}}, "failed": {"a barrier's change between two metals on one substrate": "an error of 0.44 eV, against a bar of 0.40 and 0.38 for predicting no change", "work of separation": "an error in a change of 1.04 J/m², against a bar of 0.45 and 0.54 for predicting no change"}}, "known_limit": "Against measurements of liquid metals on crystals with a gap, this method's works of separation did worse than predicting no change. They are those of ideal, clean faces, and can be many times the measured ones, above all on diamond, SiC and nitrides. Our DFT code often warns that a k-mesh, which is shifted off Γ, lacks the crystal's symmetry. For 107 bulk crystals with that warning, the HSE06 gaps were within 0.1 eV of VASP's. Its effect on the slabs is untested.", "warnings": ["The 4f electrons of Pr are held in the core, as for a trivalent atom, by pslibrary's PAW files with an added f projector that was set by agreement with VASP.", "Nothing tests how far the two crystals would react in time, or whether this interface could be grown. Other faces, endings or oxygen contents can give very different values."], "caution": "Some of these results are doubtful; see the notes after them.", "substrate": {"formula": "ScPdSb", "space_group": "F-43m", "lattice_lengths_A": [6.328, 6.328, 6.328], "face": "(110)", "cells_in_the_ending": 1, "outer_planes_before_relaxing": "ScPdSb, ScPdSb at 2.2 Å", "on_the_relaxed_bare_face": "each element's outermost atom lies at a depth of 0.0 Å for Sb, 0.3 Å for Sc and 0.3 Å for Pd", "hse06_gap_eV": 0.4, "r2scan_rvv10_gap_without_spin_orbit_coupling_eV": 0.33, "spin_orbit_coupling_included": true, "bare_ionisation_energy_eV": 3.99, "bare_electron_affinity_eV": 3.59}, "film": {"formula": "PrPt2", "space_group": "Fd-3m", "lattice_lengths_A": [7.769, 7.769, 7.769], "face": "(110)", "cells_in_the_ending": 1, "outer_planes_before_relaxing": "Pt₂, Pr₂Pt₂ at 1.4 Å, Pt₂ at 2.7 Å", "on_the_relaxed_bare_face": "each element's outermost atom lies at a depth of 0.0 Å for Pr and 0.3 Å for Pt", "note": "The lattice lengths are the unstrained crystal's, and the bare levels the strained film's.", "bare_work_function_eV": 3.52}, "fit": "2 cells of PrPt₂(110) on 3 of ScPdSb(110), with [001] along [1-1-2], in 84.9 Å² and 150 atoms; the film is strained by −0.2% and −0.2% in the plane and +0.4% along its normal", "values": {"electron_barrier_eV": 0.49, "hole_barrier_eV": -0.09, "work_of_separation_J_per_m2": 2.44, "shortest_distance_across_A": 2.52, "interface_dipole_eV": -0.56}, "standard_errors": {"electron_barrier_eV": 0.2, "hole_barrier_eV": 0.2, "interface_dipole_eV": 0.2}, "definitions": {"electron_barrier_eV": "The substrate's conduction edge less the Fermi level.", "hole_barrier_eV": "The Fermi level less the substrate's valence edge.", "work_of_separation_J_per_m2": "The energy to part the interface into two relaxed slabs, with the film still strained.", "shortest_distance_across_A": "The shortest distance between an atom of the substrate and one of the film.", "interface_dipole_eV": "How far joining raises the film's levels against the substrate's, from where a common vacuum level puts them.", "standard_errors": "Rough allowances for tied endings, a field in a slab, charge in r²SCAN's bands or a semimetal's gap on the k-mesh. They aren't statistical, and leave out the method's own error."}, "search": ["the learned potential PET-MAD, with D3's dispersion, relaxed 32 placings of 3 pairs of endings, and has a work of separation of 2.48 J/m² for this one", "ScPdSb ends, before relaxing and in one cell of its face, in ScPdSb, ScPdSb at 2.2 Å", "PrPt₂ ends, before relaxing and in one cell of its face, in Pt₂, Pr₂Pt₂ at 1.4 Å, Pt₂ at 2.7 Å", "the potential has no spin, and was given La in place of Pr"], "other_endings": ["in the same DFT with PrPt₂ ending in Pt, Pr₂Pt₂ at 1.4 Å, Pt₂ at 2.7 Å (the cut goes through a plane of Pt₂, and leaves it partly filled, with Pt), which ranks 0.24 J/m² behind: electron barrier 0.51 eV, hole barrier −0.11 eV, dipole −0.16 eV and work of separation 2.16 J/m², with a bare work function of 3.94 eV for PrPt₂ and Pt–Sc nearest across (its joined cell's furthest atom, of Pr, moved 1.23 Å; less sure, for charge in r²SCAN's own bands, a negative barrier and a rearranged joined cell)", "in the same DFT with PrPt₂ ending in Pr₂Pt₂, Pt₂ at 1.4 Å, Pr₂Pt₂ at 2.7 Å, which ranks 0.40 J/m² behind: electron barrier 0.44 eV, hole barrier −0.04 eV, dipole −1.06 eV and work of separation 2.09 J/m², with a bare work function of 2.97 eV for PrPt₂ and Pt–Sc nearest across (its joined cell's furthest atom, of Sb, moved 0.76 Å; less sure, for charge in r²SCAN's own bands and a negative barrier)"], "bonding": "shortest distance across 2.52 Å (Pt–Sc, the film's atom first); contacts within 1.17 times their covalent radii and 0.7 Å of both atoms' shortest: Pt–Sc 5.9 per nm² at 2.52–3.29 Å, Pt–Sb 4.7 per nm² at 2.52–3.14 Å, Pt–Pd 3.5 per nm² at 2.88–2.97 Å, Pr–Pd 3.5 per nm² at 3.13–3.43 Å, Pr–Sb 1.2 per nm² at 3.42 Å", "structure": {"cell_A": [[4.475, 6.328, 0.0], [-8.949, 6.328, 0.0], [0.0, 0.0, 48.0]], "symbols": "Sc Pd Sb Sc Pd Sb Sc Pd Sb Sc Pd Sb Sc Pd Sb Sc Pd Sb Sc Pd Sb Sc Pd Sb Sc Pd Sb Sc Pd Sb Sc Pd Sb Sc Pd Sb Sc Pd Sb Sc Pd Sb Sc Pd Sb Sc Pd Sb Sc Pd Sb Sc Pd Sb Sc Pd Sb Sc Pd Sb Sc Pd Sb Sc Pd Sb Sc Pd Sb Sc Pd Sb Sc Pd Sb Sc Pd Sb Sc Pd Sb Sc Pd Sb Sc Pd Sb Sc Pd Sb Pr Pr Pt Pt Pt Pt Pr Pr Pt Pt Pt Pt Pr Pr Pt Pt Pt Pt Pr Pr Pt Pt Pt Pt Pr Pr Pt Pt Pt Pt Pr Pr Pt Pt Pt Pt Pr Pr Pt Pt Pt Pt Pr Pr Pt Pt Pt Pt Pr Pr Pt Pt Pt Pt Pr Pr Pt Pt Pt Pt", "substrate_atoms": 90, "positions_from_the_learned_potential_A": [[-2.23, 9.43, 6.84], [-4.47, 7.83, 6.82], [-2.23, 6.23, 6.56], [-4.47, 6.32, 8.92], [-2.24, 11.07, 8.98], [-4.47, 9.5, 8.94], [-2.24, 9.49, 11.18], [-4.47, 7.91, 11.18], [-2.24, 6.33, 11.18], [-4.47, 6.33, 13.42], [-2.24, 11.07, 13.42], [-4.47, 9.49, 13.42], [-2.24, 9.49, 15.66], [-4.47, 7.91, 15.66], [-2.24, 6.33, 15.66], [-4.47, 6.33, 17.9], [-6.71, 4.75, 17.9], [-4.47, 9.49, 17.9], [-2.24, 9.49, 20.13], [-4.47, 7.91, 20.13], [-2.24, 6.33, 20.13], [-4.46, 6.32, 22.35], [-2.22, 11.05, 22.36], [-4.48, 9.5, 22.35], [-2.24, 9.51, 24.64], [-4.46, 7.94, 24.54], [-2.17, 6.36, 24.62], [-4.42, 6.26, 26.61], [-6.78, 4.81, 26.84], [-4.4, 9.35, 26.97], [-6.71, 9.43, 6.84], [0.01, 1.5, 6.82], [-6.7, 6.23, 6.56], [-4.47, 12.65, 8.92], [2.24, 4.74, 8.98], [0.0, 3.17, 8.94], [2.24, 3.16, 11.18], [-0.0, 1.58, 11.18], [-6.71, 6.33, 11.18], [-8.95, 6.33, 13.42], [2.24, 4.75, 13.42], [0.0, 3.16, 13.42], [2.24, 3.16, 15.66], [0.0, 1.58, 15.66], [-6.71, 6.33, 15.66], [0.0, 0.0, 17.9], [2.24, 4.75, 17.9], [0.0, 3.16, 17.9], [-6.71, 9.49, 20.13], [0.0, 1.58, 20.13], [-6.71, 6.33, 20.13], [-4.48, 12.6, 22.3], [2.22, 4.74, 22.38], [-0.01, 3.19, 22.31], [-6.71, 9.47, 24.63], [-0.04, 1.51, 24.37], [-6.71, 6.33, 24.55], [4.39, 6.23, 26.56], [2.23, 4.63, 26.95], [-0.06, 2.86, 26.71], [-2.23, 3.11, 6.84], [0.01, 7.83, 6.82], [2.25, 6.23, 6.56], [0.0, 6.32, 8.92], [-2.24, 4.74, 8.98], [-4.47, 3.17, 8.94], [-2.24, 3.16, 11.18], [0.0, 7.91, 11.18], [2.24, 6.33, 11.18], [0.0, 6.33, 13.42], [-2.24, 4.75, 13.42], [-4.47, 3.16, 13.42], [-2.24, 3.16, 15.66], [0.0, 7.91, 15.66], [2.24, 6.33, 15.66], [-0.0, 6.33, 17.9], [-2.24, 4.75, 17.9], [-4.47, 3.16, 17.9], [-2.24, 3.16, 20.13], [0.0, 7.91, 20.13], [2.24, 6.33, 20.13], [0.0, 6.35, 22.39], [-2.24, 4.77, 22.37], [-4.46, 3.16, 22.38], [-2.22, 3.18, 24.57], [0.02, 7.95, 24.67], [2.15, 6.27, 24.66], [0.09, 6.51, 27.15], [-2.01, 4.79, 26.8], [-4.41, 3.35, 26.78], [-2.53, 4.9, 41.44], [-6.13, 4.55, 41.44], [-4.32, 9.47, 40.9], [-2.09, 7.88, 40.91], [-4.5, 6.85, 40.27], [0.32, 8.92, 40.25], [-2.6, 9.52, 38.45], [-1.57, 6.24, 38.45], [-4.31, 4.72, 38.59], [-6.56, 6.3, 38.59], [0.17, 8.7, 37.15], [-4.34, 7.08, 37.15], [-2.65, 4.72, 35.76], [-6.01, 4.72, 35.76], [-4.33, 9.47, 35.76], [-2.09, 7.89, 35.76], [-4.33, 7.1, 34.38], [0.15, 8.68, 34.38], [-2.66, 9.53, 33.0], [-1.58, 6.24, 32.98], [-4.33, 4.71, 33.03], [-6.57, 6.27, 33.0], [0.24, 8.75, 31.67], [-4.38, 6.93, 31.54], [-2.61, 4.85, 29.84], [-6.04, 4.67, 29.89], [-4.28, 9.5, 30.49], [-2.05, 7.9, 30.51], [-4.19, 7.31, 28.89], [0.23, 8.55, 29.04], [-7.0, 8.06, 41.44], [-1.65, 1.38, 41.44], [0.15, 6.3, 40.9], [2.39, 4.72, 40.91], [-0.02, 3.68, 40.27], [-4.16, 12.08, 40.25], [1.87, 6.36, 38.45], [-6.04, 9.41, 38.45], [0.16, 1.56, 38.59], [-2.08, 3.13, 38.59], [-4.31, 11.86, 37.15], [0.14, 3.91, 37.15], [-7.12, 7.89, 35.76], [-1.53, 1.56, 35.76], [0.15, 6.31, 35.76], [2.39, 4.72, 35.76], [0.15, 3.93, 34.38], [-4.32, 11.84, 34.38], [1.88, 6.32, 32.96], [-6.16, 9.28, 32.75], [0.12, 1.56, 33.03], [-2.08, 3.16, 33.02], [-4.36, 11.95, 31.64], [0.08, 3.82, 31.53], [-6.85, 8.27, 29.03], [-1.45, 1.44, 29.82], [0.19, 6.34, 30.48], [2.4, 4.75, 30.25], [0.07, 4.28, 28.85], [-4.15, 11.82, 28.95]], "relaxed_positions_A": [[-2.23, 9.43, 6.84], [-4.47, 7.83, 6.82], [-2.23, 6.23, 6.56], [-4.47, 6.32, 8.92], [-2.24, 11.07, 8.98], [-4.47, 9.5, 8.94], [-2.24, 9.49, 11.18], [-4.47, 7.91, 11.18], [-2.24, 6.33, 11.18], [-4.47, 6.33, 13.42], [-2.24, 11.07, 13.42], [-4.47, 9.49, 13.42], [-2.24, 9.49, 15.66], [-4.47, 7.91, 15.66], [-2.24, 6.33, 15.66], [-4.47, 6.33, 17.9], [-6.71, 4.75, 17.9], [-4.47, 9.49, 17.9], [-2.24, 9.49, 20.13], [-4.47, 7.91, 20.13], [-2.24, 6.33, 20.13], [-4.47, 6.33, 22.37], [-2.23, 11.06, 22.36], [-4.48, 9.5, 22.37], [-2.25, 9.51, 24.65], [-4.46, 7.93, 24.56], [-2.17, 6.35, 24.63], [-4.42, 6.22, 26.65], [-6.75, 4.81, 26.87], [-4.39, 9.35, 27.0], [-6.71, 9.43, 6.84], [0.01, 1.5, 6.82], [-6.7, 6.23, 6.56], [-4.47, 12.65, 8.92], [2.24, 4.74, 8.98], [0.0, 3.17, 8.94], [2.24, 3.16, 11.18], [0.0, 1.58, 11.18], [-6.71, 6.33, 11.18], [-8.95, 6.33, 13.42], [2.24, 4.75, 13.42], [0.0, 3.16, 13.42], [2.24, 3.16, 15.66], [0.0, 1.58, 15.66], [-6.71, 6.33, 15.66], [0.0, 0.0, 17.9], [2.24, 4.75, 17.9], [0.0, 3.16, 17.9], [-6.71, 9.49, 20.13], [0.0, 1.58, 20.13], [-6.71, 6.33, 20.13], [-4.49, 12.61, 22.31], [2.22, 4.74, 22.39], [-0.01, 3.19, 22.33], [-6.72, 9.47, 24.66], [-0.05, 1.51, 24.39], [-6.71, 6.33, 24.57], [4.4, 6.21, 26.58], [2.24, 4.59, 26.96], [-0.09, 2.82, 26.75], [-2.23, 3.11, 6.84], [0.01, 7.83, 6.82], [2.25, 6.23, 6.56], [0.0, 6.32, 8.92], [-2.24, 4.74, 8.98], [-4.47, 3.17, 8.94], [-2.24, 3.16, 11.18], [0.0, 7.91, 11.18], [2.24, 6.33, 11.18], [0.0, 6.33, 13.42], [-2.24, 4.75, 13.42], [-4.47, 3.16, 13.42], [-2.24, 3.16, 15.66], [0.0, 7.91, 15.66], [2.24, 6.33, 15.66], [0.0, 6.33, 17.9], [-2.24, 4.75, 17.9], [-4.47, 3.16, 17.9], [-2.24, 3.16, 20.13], [0.0, 7.91, 20.13], [2.24, 6.33, 20.13], [-0.0, 6.33, 22.38], [-2.24, 4.76, 22.37], [-4.47, 3.15, 22.38], [-2.23, 3.17, 24.59], [0.01, 7.92, 24.63], [2.14, 6.26, 24.67], [0.05, 6.51, 27.16], [-2.04, 4.77, 26.83], [-4.43, 3.3, 26.74], [-2.51, 4.91, 41.39], [-6.11, 4.57, 41.38], [-4.3, 9.48, 40.85], [-2.07, 7.9, 40.85], [-4.48, 6.86, 40.22], [0.34, 8.93, 40.19], [-2.58, 9.54, 38.39], [-1.55, 6.26, 38.39], [-4.3, 4.74, 38.53], [-6.54, 6.31, 38.53], [0.19, 8.72, 37.1], [-4.32, 7.09, 37.1], [-2.63, 4.74, 35.71], [-5.99, 4.74, 35.71], [-4.31, 9.49, 35.71], [-2.07, 7.9, 35.71], [-4.31, 7.12, 34.33], [0.17, 8.7, 34.33], [-2.63, 9.54, 32.99], [-1.54, 6.28, 32.97], [-4.32, 4.73, 32.99], [-6.56, 6.29, 32.97], [0.28, 8.77, 31.63], [-4.36, 6.99, 31.55], [-2.59, 4.84, 29.91], [-6.03, 4.7, 29.96], [-4.24, 9.53, 30.5], [-2.02, 7.92, 30.49], [-4.15, 7.34, 28.9], [0.23, 8.57, 29.02], [-6.98, 8.08, 41.39], [-1.64, 1.4, 41.38], [0.17, 6.32, 40.85], [2.41, 4.73, 40.85], [-0.0, 3.7, 40.22], [-4.14, 12.1, 40.19], [1.89, 6.37, 38.39], [-6.02, 9.42, 38.39], [0.18, 1.58, 38.53], [-2.06, 3.15, 38.53], [-4.29, 11.88, 37.1], [0.16, 3.93, 37.1], [-7.1, 7.91, 35.71], [-1.51, 1.57, 35.71], [0.17, 6.32, 35.71], [2.41, 4.74, 35.71], [0.17, 3.95, 34.33], [-4.3, 11.86, 34.33], [1.9, 6.33, 32.92], [-6.11, 9.33, 32.77], [0.13, 1.57, 33.01], [-2.06, 3.2, 33.01], [-4.35, 11.96, 31.64], [0.11, 3.84, 31.52], [-6.86, 8.24, 29.09], [-1.44, 1.46, 29.83], [0.19, 6.35, 30.45], [2.42, 4.74, 30.24], [0.08, 4.28, 28.85], [-4.17, 11.79, 28.96]], "largest_force_eV_per_A": 0.026}, "notes_on_the_results": {"warnings": ["The Fermi level has reached r²SCAN's own valence band, whose carriers hold it back, so the barriers are less sure. The edges are read just behind the relaxed atoms.", "A negative barrier's size isn't reliable, since the edges were corrected after the charge had settled, and the k-mesh misses the band's extremum. It means that there is little or no barrier, and that the other is about the gap.", "Alone, the slab of PrPt₂ has rearranged, moving an atom of Pr by 1.6 Å. Its bare levels are that slab's, and the work is measured against it."]}, "run_times": ["structure search with the learned potential PET-MAD and D3 (150 atoms): 242 s on 16 vCPUs (AMD EPYC).", "r²SCAN+rVV10 potentials and edges of a bulk crystal in our DFT code (3 atoms): 10 s on 16 vCPUs (Intel Xeon).", "HSE06 band edges of a bulk crystal in our DFT code (3 atoms): 9 s on 16 vCPUs (AMD EPYC).", "r²SCAN+rVV10 relaxation of a slab in our DFT code, 7 runs (60 to 150 atoms): 77 to 719 s each on 16 vCPUs (AMD EPYC).", "r²SCAN+rVV10 single point of a slab in our DFT code, 3 runs (150 atoms): 229 to 368 s each on 60 vCPUs (AMD EPYC, Intel Xeon).", "r²SCAN+rVV10 single point of a slab in our DFT code, 4 runs (60 to 90 atoms): 72 to 185 s each on 16 vCPUs (AMD EPYC)."]}